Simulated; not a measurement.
{"material": "Cmcm BaPd(010) on I4/mmm CaO₂(001)", "family": "metals on semiconductors and insulators", "design": {"substrate": "CaO2", "film": "BaPd", "fit": 1}, "method": "One abrupt interface between two stoichiometric slabs in vacuum, at 0 K, with the film strained to the substrate. Indices are on the axes of each space group's standard setting. Each crystal was relaxed beforehand in r²SCAN+rVV10 in VASP. The learned potential PET-MAD ranked its faces and endings, and with D3 chose the arrangement, and but for magnetic metals and some other magnets set the film's thinning and inner displacements and each slab's far face, which DFT holds as they are. r²SCAN+rVV10 in our DFT code (PAW, 480 eV, dipole correction) relaxed up to 6 Å on each side of the interface, and the same atoms of each slab alone, for up to three pairs of endings. The values are those of the pair with the highest work of separation less the cost of its two cuts, which is the potential's less what the bare slabs gain in DFT. Band edges are those of the unstrained bulk crystals in HSE06, plus any spin–orbit shift from r²SCAN in VASP, lined up by the atoms' potentials in each slab's middle, and followed to the interface along any field there.", "check_against_measurements": {"summary": "The barriers were compared with published measurements on 249 pairs, whatever face was measured and with a pair's two barriers related by its measured gap, and were 0.45 eV off for electrons and 0.53 for holes (root mean square), with the largest misses on wide gaps. Their differences between two substrates under one metal beat predicting none, though for electrons only narrowly without the gaps of over 5 eV, but those between two metals on one substrate didn't: they were 0.44 eV off against 0.38, though 70% of those measured at 0.2 eV or more had the right sign. The works were compared with those of 62 pairs, mostly from liquid drops on ceramics or glass and then raised by 28% (the median by which the solid metals' calculated surface energies exceed their liquids' measured surface tensions), and were 0.76 J/m² too high on average, most of all on nitrides, SiC and diamond, and their differences were worse than predicting none (1.04 against 0.54 J/m²). The dipole is unchecked. Where two metals' barriers were calculated to differ by 0.65 eV or more, the measured difference was typically a third of that, so a ranking of metals is the calculation's, and may not hold in real contacts. The 25 electron barriers that were calculated at 0.6 eV or less, with 1.5 eV or more for holes, were 0.5 eV too low on average. About a fifth of the library was added after this comparison: most of its magnets, ordered alloys and semimetals, every crystal of over 24 atoms, and those with Pr, Nd or a noble gas. Eleven electron barriers with those metals, seven of them Cr's, were then 0.77 eV off, or 0.43 without Cr on BN, which was 2.2 eV too low. Three more were stopped unfinished.", "properties": {"electron barrier": {"bar": "missed, with an error in a change of substrate of 0.63 eV, against a bar of 0.40 and 1.31 for predicting no change", "least_change_taken_as_resolved": "0.65 eV"}, "hole barrier": {"bar": "missed, with an error in a change of substrate of 0.80 eV, against a bar of 0.40 and 1.71 for predicting no change", "least_change_taken_as_resolved": "0.8 eV"}}, "failed": {"a barrier's change between two metals on one substrate": "an error of 0.44 eV, against a bar of 0.40 and 0.38 for predicting no change", "work of separation": "an error in a change of 1.04 J/m², against a bar of 0.45 and 0.54 for predicting no change"}}, "known_limit": "Against measurements of liquid metals on crystals with a gap, this method's works of separation did worse than predicting no change. They are those of ideal, clean faces, and can be many times the measured ones, above all on diamond, SiC and nitrides. Our DFT code often warns that a k-mesh, which is shifted off Γ, lacks the crystal's symmetry. For 107 bulk crystals with that warning, the HSE06 gaps were within 0.1 eV of VASP's. Its effect on the slabs is untested.", "warnings": ["Nothing tests how far the two crystals would react in time, or whether this interface could be grown. Other faces, endings or oxygen contents can give very different values."], "caution": "Some of these results are doubtful; see the notes after them.", "substrate": {"formula": "CaO2", "space_group": "I4/mmm", "lattice_lengths_A": [3.273, 3.273, 6.634], "face": "(001)", "cells_in_the_ending": 1, "outer_planes_before_relaxing": "O, Ca at 0.8 Å, O at 1.5 Å", "on_the_relaxed_bare_face": "each element's outermost atom lies at a depth of 0.0 Å for O and 0.8 Å for Ca", "hse06_gap_eV": 5.11, "r2scan_rvv10_gap_without_spin_orbit_coupling_eV": 3.51, "spin_orbit_coupling_included": false, "bare_ionisation_energy_eV": 6.45, "bare_electron_affinity_eV": 1.34}, "film": {"formula": "BaPd", "space_group": "Cmcm", "lattice_lengths_A": [4.395, 11.812, 4.611], "face": "(010)", "cells_in_the_ending": 1, "outer_planes_before_relaxing": "Ba, Pd at 0.8 Å, Pd at 2.5 Å", "on_the_relaxed_bare_face": "each element's outermost atom lies at a depth of 0.0 Å for Ba and 1.0 Å for Pd", "note": "The lattice lengths are the unstrained crystal's, and the bare levels the strained film's.", "bare_work_function_eV": 2.12}, "fit": "5 cells of BaPd(010) on 9 of CaO₂(001), with [10-2] along [100], in 96.4 Å² and 202 atoms; the film is strained by −0.1% and −4.8% in the plane and +3.9% along its normal", "values": {"electron_barrier_eV": 1.76, "hole_barrier_eV": 3.35, "work_of_separation_J_per_m2": 2.73, "shortest_distance_across_A": 2.04, "interface_dipole_eV": -0.98}, "standard_errors": {}, "definitions": {"electron_barrier_eV": "The substrate's conduction edge less the Fermi level.", "hole_barrier_eV": "The Fermi level less the substrate's valence edge.", "work_of_separation_J_per_m2": "The energy to part the interface into two relaxed slabs, with the film still strained.", "shortest_distance_across_A": "The shortest distance between an atom of the substrate and one of the film.", "interface_dipole_eV": "How far joining raises the film's levels against the substrate's, from where a common vacuum level puts them."}, "search": ["the learned potential PET-MAD, with D3's dispersion, relaxed 32 placings, and has a work of separation of 2.93 J/m² for this one", "CaO₂ ends, before relaxing and in one cell of its face, in O, Ca at 0.8 Å, O at 1.5 Å", "BaPd ends, before relaxing and in one cell of its face, in Ba, Pd at 0.8 Å, Pd at 2.5 Å"], "other_endings": [], "bonding": "shortest distance across 2.04 Å (Pd–O, the film's atom first); contacts within 1.17 times their covalent radii and 0.7 Å of both atoms' shortest: Pd–O 4.1 per nm² at 2.04–2.15 Å, Ba–O 15.6 per nm² at 2.44–3.22 Å, Ba–Ca 1.0 per nm² at 3.32 Å", "structure": {"cell_A": [[9.819, 0.0, 0.0], [0.0, 9.819, 0.0], [0.0, 0.0, 43.2]], "symbols": "O Ca O O Ca O O Ca O O Ca O O Ca O O Ca O O Ca O O Ca O O Ca O O Ca O O Ca O O Ca O O Ca O O Ca O O Ca O O Ca O O Ca O O Ca O O Ca O O Ca O O Ca O O Ca O O Ca O O Ca O O Ca O O Ca O O Ca O O Ca O O Ca O O Ca O O Ca O O Ca O O Ca O O Ca O O Ca O O Ca O O Ca O O Ca O O Ca O O Ca O O Ca O O Ca O O Ca O O Ca O O Ca O O Ca O O Ca O O Ca O O Ca O O Ca O O Ca O O Ca O O Ca O O Ca O Ba Pd Pd Ba Ba Pd Pd Ba Ba Pd Pd Ba Ba Pd Pd Ba Ba Pd Pd Ba Ba Pd Pd Ba Ba Pd Pd Ba Ba Pd Pd Ba Ba Pd Pd Ba Ba Pd Pd Ba", "substrate_atoms": 162, "positions_from_the_learned_potential_A": [[9.82, 9.81, 6.51], [1.63, 1.63, 7.34], [9.82, 9.81, 8.02], [1.62, 1.64, 9.88], [9.81, 0.0, 10.64], [1.64, 1.64, 11.37], [0.0, 0.0, 13.19], [1.64, 1.64, 13.94], [0.0, 0.0, 14.69], [1.64, 1.64, 16.5], [0.0, 0.0, 17.26], [1.64, 1.64, 18.01], [0.0, 0.0, 19.82], [1.64, 1.61, 20.53], [0.01, 9.77, 21.34], [1.63, 1.49, 23.2], [9.81, 9.72, 24.15], [1.57, 1.93, 24.63], [9.82, 3.26, 6.51], [1.63, 4.9, 7.34], [9.82, 3.27, 8.02], [1.62, 4.91, 9.88], [9.81, 3.27, 10.64], [1.64, 4.91, 11.37], [0.0, 3.27, 13.19], [1.64, 4.91, 13.94], [0.0, 3.27, 14.69], [1.64, 4.91, 16.5], [0.0, 3.27, 17.26], [1.64, 4.91, 18.01], [0.0, 3.27, 19.82], [1.66, 4.92, 20.8], [9.78, 3.24, 21.31], [1.62, 4.9, 23.22], [0.01, 3.31, 23.57], [2.72, 5.35, 26.3], [9.82, 6.54, 6.51], [1.63, 8.18, 7.34], [9.82, 6.54, 8.02], [1.62, 8.19, 9.88], [9.81, 6.55, 10.64], [1.64, 8.18, 11.37], [0.0, 6.55, 13.19], [1.64, 8.18, 13.94], [0.0, 6.55, 14.69], [1.64, 8.18, 16.5], [0.0, 6.55, 17.26], [1.64, 8.18, 18.01], [0.0, 6.55, 19.82], [1.66, 8.21, 20.38], [0.02, 6.64, 21.3], [1.7, 8.12, 24.24], [0.03, 6.61, 23.53], [3.09, 0.44, 26.61], [3.27, 9.81, 6.51], [4.91, 1.63, 7.34], [3.27, 9.81, 8.02], [4.9, 1.64, 9.88], [3.26, 0.0, 10.64], [4.91, 1.64, 11.37], [3.27, 0.0, 13.19], [4.91, 1.64, 13.94], [3.27, 0.0, 14.69], [4.91, 1.64, 16.5], [3.27, 0.0, 17.26], [4.91, 1.64, 18.01], [3.27, 0.0, 19.82], [4.89, 1.62, 20.47], [3.3, 9.81, 21.33], [4.88, 1.65, 23.18], [3.32, 0.09, 24.24], [5.06, 1.72, 24.69], [3.27, 3.26, 6.51], [4.91, 4.9, 7.34], [3.27, 3.27, 8.02], [4.9, 4.91, 9.88], [3.26, 3.27, 10.64], [4.91, 4.91, 11.37], [3.27, 3.27, 13.19], [4.91, 4.91, 13.94], [3.27, 3.27, 14.69], [4.91, 4.91, 16.5], [3.27, 3.27, 17.26], [4.91, 4.91, 18.01], [3.27, 3.27, 19.82], [4.92, 4.93, 20.37], [3.38, 3.28, 21.31], [4.96, 4.81, 24.12], [3.24, 3.3, 23.61], [6.6, 6.64, 26.62], [3.27, 6.54, 6.51], [4.91, 8.18, 7.34], [3.27, 6.54, 8.02], [4.9, 8.19, 9.88], [3.26, 6.55, 10.64], [4.91, 8.18, 11.37], [3.27, 6.55, 13.19], [4.91, 8.18, 13.94], [3.27, 6.55, 14.69], [4.91, 8.18, 16.5], [3.27, 6.55, 17.26], [4.91, 8.18, 18.01], [3.27, 6.55, 19.82], [4.9, 8.17, 20.57], [3.32, 6.55, 21.34], [4.85, 8.15, 23.29], [3.24, 6.44, 23.84], [4.98, 8.3, 24.8], [6.54, 9.81, 6.51], [8.18, 1.63, 7.34], [6.55, 9.81, 8.02], [8.17, 1.64, 9.88], [6.54, 0.0, 10.64], [8.18, 1.64, 11.37], [6.55, 0.0, 13.19], [8.18, 1.64, 13.94], [6.55, 0.0, 14.69], [8.18, 1.64, 16.5], [6.55, 0.0, 17.26], [8.18, 1.64, 18.01], [6.55, 0.0, 19.82], [8.21, 1.62, 20.45], [6.61, 9.8, 21.3], [8.24, 1.56, 23.27], [6.52, 9.78, 23.48], [8.16, 1.63, 24.8], [6.54, 3.26, 6.51], [8.18, 4.9, 7.34], [6.55, 3.27, 8.02], [8.17, 4.91, 9.88], [6.54, 3.27, 10.64], [8.18, 4.91, 11.37], [6.55, 3.27, 13.19], [8.18, 4.91, 13.94], [6.55, 3.27, 14.69], [8.18, 4.91, 16.5], [6.55, 3.27, 17.26], [8.18, 4.91, 18.01], [6.55, 3.27, 19.82], [8.18, 4.92, 20.43], [6.59, 3.28, 21.32], [8.12, 4.96, 23.28], [6.56, 3.22, 23.63], [8.52, 4.96, 24.73], [6.54, 6.54, 6.51], [8.18, 8.18, 7.34], [6.55, 6.54, 8.02], [8.17, 8.19, 9.88], [6.54, 6.55, 10.64], [8.18, 8.18, 11.37], [6.55, 6.55, 13.19], [8.18, 8.18, 13.94], [6.55, 6.55, 14.69], [8.18, 8.18, 16.5], [6.55, 6.55, 17.26], [8.18, 8.18, 18.01], [6.55, 6.55, 19.82], [8.19, 8.18, 20.4], [6.6, 6.54, 21.34], [8.11, 8.22, 24.05], [6.52, 6.57, 24.2], [9.68, 9.17, 26.68], [3.92, 0.95, 36.69], [2.94, 7.82, 35.71], [4.9, 8.81, 34.08], [1.95, 9.79, 33.25], [4.87, 8.83, 30.51], [2.01, 0.01, 29.98], [4.07, 0.94, 28.31], [0.98, 1.71, 27.07], [9.81, 8.81, 36.69], [8.83, 5.86, 35.71], [0.97, 6.85, 34.08], [7.85, 7.83, 33.25], [1.0, 6.79, 30.64], [7.74, 7.72, 30.17], [9.63, 8.82, 28.76], [7.07, 9.31, 26.65], [5.88, 6.84, 36.69], [4.9, 3.9, 35.71], [6.86, 4.89, 34.08], [3.92, 5.86, 33.25], [6.82, 4.83, 30.59], [3.75, 5.83, 29.92], [5.79, 6.72, 28.55], [2.38, 7.9, 26.86], [1.96, 4.88, 36.69], [0.97, 1.93, 35.71], [2.94, 2.92, 34.08], [9.81, 3.9, 33.25], [2.98, 2.91, 30.46], [0.08, 3.93, 29.82], [1.89, 4.85, 28.15], [8.86, 5.93, 27.05], [7.85, 2.92, 36.69], [6.87, 9.79, 35.71], [8.83, 0.96, 34.08], [5.88, 1.94, 33.25], [8.78, 1.0, 30.66], [5.9, 1.94, 29.85], [7.88, 2.94, 28.47], [4.89, 4.29, 26.66]], "relaxed_positions_A": [[9.82, 9.81, 6.51], [1.63, 1.63, 7.34], [9.82, 9.81, 8.02], [1.62, 1.64, 9.88], [9.81, 0.0, 10.64], [1.64, 1.64, 11.37], [0.0, 0.0, 13.19], [1.64, 1.64, 13.94], [0.0, 0.0, 14.69], [1.64, 1.64, 16.5], [0.0, 0.0, 17.26], [1.64, 1.64, 18.01], [0.0, 0.0, 19.82], [1.64, 1.63, 20.65], [0.01, 9.8, 21.32], [1.64, 1.5, 23.22], [9.79, 9.7, 24.31], [1.53, 1.92, 24.65], [9.82, 3.26, 6.51], [1.63, 4.9, 7.34], [9.82, 3.27, 8.02], [1.62, 4.91, 9.88], [9.81, 3.27, 10.64], [1.64, 4.91, 11.37], [0.0, 3.27, 13.19], [1.64, 4.91, 13.94], [0.0, 3.27, 14.69], [1.64, 4.91, 16.5], [0.0, 3.27, 17.26], [1.64, 4.91, 18.01], [0.0, 3.27, 19.82], [1.67, 4.93, 20.89], [9.79, 3.28, 21.3], [1.62, 4.88, 23.19], [-0.01, 3.29, 23.61], [2.76, 5.42, 26.14], [9.82, 6.54, 6.51], [1.63, 8.18, 7.34], [9.82, 6.54, 8.02], [1.62, 8.19, 9.88], [9.81, 6.55, 10.64], [1.64, 8.18, 11.37], [0.0, 6.55, 13.19], [1.64, 8.18, 13.94], [0.0, 6.55, 14.69], [1.64, 8.18, 16.5], [0.0, 6.55, 17.26], [1.64, 8.18, 18.01], [0.0, 6.55, 19.82], [1.67, 8.21, 20.41], [0.03, 6.67, 21.3], [1.69, 8.11, 24.25], [0.04, 6.62, 23.57], [3.14, 0.34, 26.57], [3.27, 9.81, 6.51], [4.91, 1.63, 7.34], [3.27, 9.81, 8.02], [4.9, 1.64, 9.88], [3.26, 0.0, 10.64], [4.91, 1.64, 11.37], [3.27, 0.0, 13.19], [4.91, 1.64, 13.94], [3.27, 0.0, 14.69], [4.91, 1.64, 16.5], [3.27, 0.0, 17.26], [4.91, 1.64, 18.01], [3.27, 0.0, 19.82], [4.89, 1.64, 20.55], [3.27, 9.83, 21.32], [4.88, 1.65, 23.13], [3.3, 0.07, 24.31], [4.98, 1.75, 24.63], [3.27, 3.26, 6.51], [4.91, 4.9, 7.34], [3.27, 3.27, 8.02], [4.9, 4.91, 9.88], [3.26, 3.27, 10.64], [4.91, 4.91, 11.37], [3.27, 3.27, 13.19], [4.91, 4.91, 13.94], [3.27, 3.27, 14.69], [4.91, 4.91, 16.5], [3.27, 3.27, 17.26], [4.91, 4.91, 18.01], [3.27, 3.27, 19.82], [4.92, 4.95, 20.43], [3.38, 3.3, 21.31], [4.98, 4.8, 24.05], [3.24, 3.3, 23.68], [6.56, 6.62, 26.55], [3.27, 6.54, 6.51], [4.91, 8.18, 7.34], [3.27, 6.54, 8.02], [4.9, 8.19, 9.88], [3.26, 6.55, 10.64], [4.91, 8.18, 11.37], [3.27, 6.55, 13.19], [4.91, 8.18, 13.94], [3.27, 6.55, 14.69], [4.91, 8.18, 16.5], [3.27, 6.55, 17.26], [4.91, 8.18, 18.01], [3.27, 6.55, 19.82], [4.9, 8.18, 20.75], [3.31, 6.58, 21.33], [4.87, 8.09, 23.24], [3.22, 6.39, 24.02], [5.02, 8.35, 24.71], [6.54, 9.81, 6.51], [8.18, 1.63, 7.34], [6.55, 9.81, 8.02], [8.17, 1.64, 9.88], [6.54, 0.0, 10.64], [8.18, 1.64, 11.37], [6.55, 0.0, 13.19], [8.18, 1.64, 13.94], [6.55, 0.0, 14.69], [8.18, 1.64, 16.5], [6.55, 0.0, 17.26], [8.18, 1.64, 18.01], [6.55, 0.0, 19.82], [8.22, 1.63, 20.56], [6.58, 9.84, 21.29], [8.25, 1.56, 23.17], [6.54, 9.79, 23.52], [8.07, 1.64, 24.66], [6.54, 3.26, 6.51], [8.18, 4.9, 7.34], [6.55, 3.27, 8.02], [8.17, 4.91, 9.88], [6.54, 3.27, 10.64], [8.18, 4.91, 11.37], [6.55, 3.27, 13.19], [8.18, 4.91, 13.94], [6.55, 3.27, 14.69], [8.18, 4.91, 16.5], [6.55, 3.27, 17.26], [8.18, 4.91, 18.01], [6.55, 3.27, 19.82], [8.19, 4.94, 20.5], [6.58, 3.34, 21.3], [8.13, 4.95, 23.24], [6.55, 3.23, 23.65], [8.5, 4.98, 24.69], [6.54, 6.54, 6.51], [8.18, 8.18, 7.34], [6.55, 6.54, 8.02], [8.17, 8.19, 9.88], [6.54, 6.55, 10.64], [8.18, 8.18, 11.37], [6.55, 6.55, 13.19], [8.18, 8.18, 13.94], [6.55, 6.55, 14.69], [8.18, 8.18, 16.5], [6.55, 6.55, 17.26], [8.18, 8.18, 18.01], [6.55, 6.55, 19.82], [8.19, 8.2, 20.53], [6.6, 6.56, 21.32], [8.13, 8.2, 23.86], [6.54, 6.56, 24.24], [9.65, 9.3, 26.58], [3.92, 0.93, 36.79], [2.94, 7.8, 35.81], [4.9, 8.79, 34.19], [1.96, 9.77, 33.35], [4.83, 8.84, 30.58], [1.95, -0.04, 30.0], [4.19, 0.94, 28.21], [1.07, 1.67, 27.18], [9.81, 8.79, 36.79], [8.83, 5.84, 35.81], [0.98, 6.83, 34.19], [7.85, 7.81, 33.35], [0.99, 6.81, 30.73], [7.71, 7.69, 30.19], [9.48, 8.75, 28.63], [6.98, 9.29, 26.77], [5.89, 6.82, 36.79], [4.9, 3.88, 35.81], [6.87, 4.87, 34.19], [3.92, 5.84, 33.35], [6.82, 4.81, 30.66], [3.73, 5.8, 29.91], [5.75, 6.71, 28.53], [2.3, 7.89, 26.98], [1.96, 4.86, 36.79], [0.98, 1.91, 35.81], [2.94, 2.9, 34.19], [9.81, 3.88, 33.35], [3.01, 2.85, 30.5], [0.14, 3.95, 29.78], [1.93, 4.84, 28.04], [8.79, 5.86, 27.15], [7.85, 2.9, 36.79], [6.87, 9.77, 35.81], [8.83, 0.94, 34.19], [5.88, 1.92, 33.35], [8.81, 0.97, 30.7], [5.95, 1.91, 29.83], [7.91, 2.95, 28.46], [4.9, 4.33, 26.73]], "largest_force_eV_per_A": 0.044}, "notes_on_the_results": {"warnings": ["The joined cell has rearranged, moving an atom of O in CaO₂ by 3.1 Å, and another search could end elsewhere.", "The crystals have begun to react or mix, and the values include that. These atoms have lost at least half of their shortest bonds to their own crystal, and are bonded to the other: 4 O of CaO₂ (from O to Pd) and 2 O of CaO₂ (from O to Ba)."]}, "run_times": ["structure search with the learned potential PET-MAD and D3 (202 atoms): 592 s on 16 vCPUs (AMD EPYC).", "r²SCAN+rVV10 potentials and edges of a bulk crystal in our DFT code (3 atoms): 4 s on 16 vCPUs (AMD EPYC).", "HSE06 band edges of a bulk crystal in our DFT code (3 atoms): 6 s on 16 vCPUs (AMD EPYC).", "r²SCAN+rVV10 relaxation of a slab in our DFT code, 4 runs (40 to 202 atoms): 85 to 4,148 s each on 16 vCPUs (Intel Xeon).", "r²SCAN+rVV10 single point of a slab in our DFT code (202 atoms): 1,808 s on 60 vCPUs (Intel Xeon).", "r²SCAN+rVV10 relaxation of a slab in our DFT code (162 atoms): 146 s on 16 vCPUs (Intel Xeon).", "r²SCAN+rVV10 single point of a slab in our DFT code (162 atoms): 350 s on 16 vCPUs (Intel Xeon).", "r²SCAN+rVV10 single point of a slab in our DFT code (40 atoms): 251 s on 16 vCPUs (Intel Xeon)."]}